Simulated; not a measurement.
{"property": "nucleation of a metal on a surface: a small cluster, flat against heaped", "metal": "W", "atoms": 6, "substrate": "bare Si(100), with buckled dimers (p(2×2))", "series": ["W clusters on bare Si(100), with buckled dimers (p(2×2)), by the number of atoms", "Clusters of 6 atoms on bare Si(100), with buckled dimers (p(2×2)), by the metal", "Clusters of 6 W atoms, by the substrate"], "slab": "The slab was cut from the bulk crystal, with 7 atomic layers and an H-capped back. The lowest 2 layers and their H are held. Its cell has 72 atoms. The p(2×2) buckling stands in for the real face's closely related c(4×2).", "method": "Plane-wave PAW DFT, with a dipole correction, a 2×2 k-mesh shifted off Γ and 0.03 eV of Gaussian smearing, from which the energies are extrapolated to none. r²SCAN+rVV10 (cutoff 510 eV) chose the structures. PBEsol (510 eV) and rev-vdW-DF2 (510 eV) relaxed those again wherever they give a value, with no wider search. All are on r²SCAN+rVV10's lattice. HSE06+D3(BJ) (510 eV) gives single points on r²SCAN+rVV10's structures. In the DFT code each final energy had a search for lower electronic states with collinear spins, which doesn't try every magnetic order. There is no spin–orbit, zero-point or thermal term, and no vibrations were calculated. The free atom is in each method's lowest state, which needn't be the real atom's.", "search": "The learned potentials PET-MAD-S v1.6.0 and PET-OMat-S v1.0.0 (with D3) and a third one relaxed 578 random, grown and altered starts, some of them as deep as the lone adatom, and any that split or came within 4.3 Å of its periodic image was dropped. r²SCAN+rVV10 at 450 eV on a 1×1 k-mesh shifted off Γ began to relax 32 of their low structures, and went on with 8, of which 5 had the full settings. A potential also chose some of the relaxations' steps, but every structure here ends on DFT's own forces (at most 0.06 eV/Å, or 0.08 in the other relaxed methods). The lone adatom was relaxed from a structure that another search had found.", "definitions": "A cluster is heaped if an atom sits on top of others, or stands over 1.2 Å above one and clearly further from the slab, so an upright one counts. Any other is called flat, and can be tilted, puckered or even three-dimensional. Either may be a saddle. One under which a bond of the slab has parted counts apart, as reacted. Reactions, alloying and defects weren't searched for. But for their difference, the energies are of the lower of flat and heaped, and a positive binding is a gain.", "known_errors": "This method missed our own marks against measurements. In r²SCAN+rVV10, dimers' binding on metals had a median error of 47% (0.09 eV; always guessing the measured median gives 34%), too strong in 6 of 14, with the right sign in 10 of 11 changes over 0.1 eV. Lone atoms' binding, nearly all on metals, had a median error of 26% (0.53 eV; always guessing the measured median gives 15%), too strong in 21 of 26, with the right sign in 48 of 62 changes over 0.1 eV. Whether the flat cluster of six is the lower gave the observed wetting in 50 of 59 pairs, and wrongly said 'wets' in 9 and 'does not wet' in 0, while guessing that metals alone are wetted gets 50. No nitride, silica or passivated face was among these. A search of twice the effort from another seed, on 25 random pairs of this sort, ended over 0.1 eV lower for 8 of 129 structures and as much higher for 1 (by at most 1.2 eV, or 11% of that one's binding against free atoms). It found 6 forms that the first hadn't, and missed 3. With a denser mesh (and a metal one layer thicker) or a wider sheet, the binding per atom of 12 clusters of four against free atoms moved by at most 0.09 eV (2%). Heaped less flat moved by at most 0.11 eV (10% of its mean size), but for one case whose new search missed the lowest heap, by 2.0 eV.", "doubts": ["Some of these results are doubtful; see the notes after them."], "note": "Its flat form's atoms differ in height by 2.7 Å, so that form isn't a level layer.", "energies_eV": {"heaped less flat, for the whole cluster (positive if flat is lower)": {"r²SCAN+rVV10": -1.84, "PBEsol": -1.52, "HSE06+D3(BJ)": -1.45}, "binding per atom, against lone adatoms": {"r²SCAN+rVV10": 0.73, "PBEsol": 0.62, "HSE06+D3(BJ)": 0.91}, "binding of the last atom, against a lone adatom": {"r²SCAN+rVV10": 1.98, "PBEsol": 1.72}, "energy per atom over the bulk metal": {"r²SCAN+rVV10": 1.77, "PBEsol": 1.62}, "binding per atom, against free atoms": {"r²SCAN+rVV10": 6.59, "PBEsol": 7.53, "HSE06+D3(BJ)": 6.47}, "binding against two clusters, of 4 and 2 atoms": {"r²SCAN+rVV10": 1.91, "PBEsol": 2.09, "HSE06+D3(BJ)": 1.76}, "binding against two clusters, of 3 and 3 atoms": {"r²SCAN+rVV10": 2.79, "PBEsol": 2.53}}, "agreement_on_the_sign": {"heaped less flat, for the whole cluster (positive if flat is lower)": "all 3 methods agree", "binding per atom, against lone adatoms": "all 3 methods agree"}, "changes_of_form": ["In rev-vdW-DF2 the heaped cluster reacted with the surface."], "reacted_over_the_lowest_intact_in_r²SCAN+rVV10_eV": -2.12, "structures_in_r²SCAN+rVV10": {"surface_cell_ang": [[10.87, 0.0], [0.0, 10.87]], "flat": {"shape": "three-dimensional", "raised_atoms": 0, "distances_between_neighbours_ang": [2.35, 2.5, 2.53, 2.57, 2.58, 2.6, 2.78, 2.79, 2.99, 3.01], "each_atom's_nearest_in_the_slab_ang": ["Si 2.57, Si 2.57, Si 2.61", "Si 2.52, Si 2.56, Si 2.60", "Si 2.59, Si 2.67, Si 2.69, Si 2.79, Si 2.86, Si 2.96", "Si 2.49, Si 2.50, Si 2.65", "Si 2.42, Si 2.57", "Si 2.52, Si 2.57, Si 2.66, Si 2.77, Si 2.85"], "heights_over_the_clean_slab's_highest_atom_but_H_ang": [0.71, 0.61, -1.11, 0.55, 1.54, -0.97], "largest_move_of_a_slab_atom_but_H_ang": 0.93, "bader_charge_e": 1.39, "atoms'_Hirshfeld_moments_muB": [0.1, 0.1, 0.1, 0.5, 0.1, 0.3], "moment_of_the_cell_muB": 2.0, "highest_filled_and_lowest_empty_level_on_the_mesh_from_the_vacuum_eV": [-4.48, -4.3], "binding_within_the_cluster_lifted_off_and_frozen_eV": 19.66, "binding_of_that_frozen_cluster_to_the_slab_eV": 18.02, "distance_to_its_periodic_image_ang": 6.7, "atoms_from_its_middle_ang": ["W -1.96 0.70 0.49", "W 0.01 -0.95 0.38", "W -0.17 1.01 -1.33", "W 2.06 1.23 0.33", "W 2.36 -0.88 1.31", "W -2.29 -1.12 -1.19"], "nearest_slab_atoms_ang": ["Si 2.15 -0.82 -1.09", "Si 3.03 1.29 -1.97", "Si -0.61 -3.27 -0.36", "Si -1.43 -0.09 -3.31", "Si 0.08 -1.54 -2.10", "Si -4.39 0.45 -0.29", "Si -1.79 3.09 -0.43", "Si 3.78 -2.37 -0.22", "Si -2.77 1.39 -1.89", "Si 4.51 2.07 -0.22", "Si 1.41 2.68 -3.03", "Si -3.96 -2.87 -2.89", "Si -5.33 -1.39 -1.57", "Si 0.06 4.08 -1.60", "Si 0.10 1.31 -4.45", "Si -2.50 -4.26 -1.58", "Si -2.75 -1.58 -4.49"]}, "heaped": {"shape": "three-dimensional", "raised_atoms": 5, "distances_between_neighbours_ang": [2.53, 2.53, 2.54, 2.54, 2.54, 2.54, 2.77, 2.77, 2.8, 2.8, 2.83, 2.87], "each_atom's_nearest_in_the_slab_ang": ["Si 3.94", "Si 2.45, Si 2.51, Si 2.69", "Si 2.45, Si 2.51, Si 2.69", "Si 2.59, Si 2.59, Si 2.71, Si 2.71, Si 2.75, Si 2.75", "Si 2.46, Si 2.50, Si 2.67", "Si 2.46, Si 2.50, Si 2.67"], "heights_over_the_clean_slab's_highest_atom_but_H_ang": [2.39, 0.7, 0.7, -1.32, 0.72, 0.72], "largest_move_of_a_slab_atom_but_H_ang": 1.08, "bader_charge_e": 1.27, "atoms'_Hirshfeld_moments_muB": [0.0, 0.0, 0.0, 0.5, 0.0, 0.0], "moment_of_the_cell_muB": 0.0, "highest_filled_and_lowest_empty_level_on_the_mesh_from_the_vacuum_eV": [-4.56, -4.17], "binding_within_the_cluster_lifted_off_and_frozen_eV": 22.23, "binding_of_that_frozen_cluster_to_the_slab_eV": 17.29, "distance_to_its_periodic_image_ang": 7.1, "atoms_from_its_middle_ang": ["W -0.01 0.01 1.74", "W -1.90 -0.12 0.05", "W 0.12 1.90 0.05", "W -0.02 0.02 -1.97", "W -0.10 -1.90 0.07", "W 1.90 0.10 0.07"], "nearest_slab_atoms_ang": ["Si -2.18 2.18 -0.74", "Si 2.23 -2.24 -0.64", "Si 2.67 -0.13 -2.30", "Si 0.13 -2.67 -2.30", "Si -0.15 2.74 -2.31", "Si -2.74 0.15 -2.31", "Si 1.38 1.42 -3.64", "Si -1.42 -1.38 -3.64", "Si 4.38 0.76 -0.68", "Si -0.76 -4.38 -0.68", "Si -4.41 -0.78 -0.69", "Si 0.78 4.41 -0.69", "Si -0.03 0.03 -4.91"]}, "reacted": {"shape": "three-dimensional", "distances_between_neighbours_ang": [2.57, 2.79, 2.86, 2.89, 2.93, 2.97, 2.99, 3.02], "each_atom's_nearest_in_the_slab_ang": ["Si 2.47, Si 2.49, Si 2.51, Si 2.53, Si 2.57", "Si 2.48, Si 2.50, Si 2.52, Si 2.56, Si 2.62", "Si 2.46, Si 2.50, Si 2.50, Si 2.56, Si 2.63", "Si 2.47, Si 2.50, Si 2.52, Si 2.55, Si 2.57, Si 2.59", "Si 2.50, Si 2.53, Si 2.55, Si 2.55, Si 2.85", "Si 2.46, Si 2.58, Si 2.59, Si 2.63, Si 2.68, Si 2.78"], "heights_over_the_clean_slab's_highest_atom_but_H_ang": [-0.42, 0.23, 0.43, -1.85, 0.22, -0.6], "slab_bonds_parted": {"Si–Si": 10}, "largest_move_of_a_slab_atom_but_H_ang": 3.17, "atoms'_Hirshfeld_moments_muB": [0.0, 0.0, 0.0, 0.0, 0.0, 0.0], "moment_of_the_cell_muB": 0.0, "highest_filled_and_lowest_empty_level_on_the_mesh_from_the_vacuum_eV": [-4.73, -4.43], "distance_to_its_periodic_image_ang": 4.6, "atoms_from_its_middle_ang": ["W 0.01 3.95 -0.09", "W -0.53 1.05 0.57", "W 2.25 0.25 0.76", "W 0.64 -0.39 -1.52", "W 0.12 -1.81 0.56", "W -2.48 -3.05 -0.27"], "nearest_slab_atoms_ang": ["Si -1.04 -2.13 -2.03", "Si 1.49 2.52 1.34", "Si 1.29 2.01 -0.95", "Si -2.26 2.76 0.10", "Si -0.73 4.09 -2.46", "Si 2.50 -2.20 1.21", "Si 1.78 -2.59 -1.18", "Si -1.96 -0.07 -1.16", "Si 3.22 -0.50 -1.42", "Si 0.67 -0.27 -4.04", "Si -2.15 -0.80 1.15", "Si -1.98 5.37 -0.72", "Si -0.28 -4.32 0.40", "Si 4.75 0.65 0.36", "Si 2.20 1.08 -2.94", "Si -3.13 -4.30 -2.44", "Si -5.01 -3.00 -0.84", "Si -4.33 -1.08 0.38", "Si 2.79 4.99 -0.92"]}}, "states_in_HSE06+D3(BJ)": {"flat": {"moment_of_the_cell_muB": 2.0, "highest_filled_and_lowest_empty_level_on_the_mesh_from_the_vacuum_eV": [-4.53, -4.14]}, "heaped": {"moment_of_the_cell_muB": 0.0, "highest_filled_and_lowest_empty_level_on_the_mesh_from_the_vacuum_eV": [-4.66, -4.03]}, "clean slab": {"band_edges_from_the_vacuum_on_a_2x2_mesh_through_Gamma_eV": [-5.52, -4.79]}, "D3's_part_of_heaped_less_flat_which_can_jump_with_coordination_eV": 0.51}, "lone_adatom": {"binding_against_the_free_atom_eV": {"r²SCAN+rVV10": 5.86, "PBEsol": 6.91, "HSE06+D3(BJ)": 5.56}, "in_r²SCAN+rVV10": {"each_atom's_nearest_in_the_slab_ang": ["Si 2.35, Si 2.35, Si 2.42, Si 2.42, Si 2.46, Si 2.46"], "heights_over_the_clean_slab's_highest_atom_but_H_ang": [-0.3], "largest_move_of_a_slab_atom_but_H_ang": 0.56, "bader_charge_e": 0.0, "atoms'_Hirshfeld_moments_muB": [0.0], "moment_of_the_cell_muB": 0.0, "highest_filled_and_lowest_empty_level_on_the_mesh_from_the_vacuum_eV": [-4.94, -4.49]}}, "free_atom's_unpaired_electrons": {"r²SCAN+rVV10": 6.0, "PBEsol": 6.0, "rev-vdW-DF2": 6.0, "HSE06+D3(BJ)": 6.0}, "bulk_metal_cohesive_energy_eV": {"r²SCAN+rVV10": 8.35, "PBEsol": 9.14, "rev-vdW-DF2": 8.73}, "clean_slab_in_r²SCAN+rVV10": {"band_edges_from_the_vacuum_on_a_2x2_mesh_through_Gamma_eV": [-5.36, -4.98]}, "other_runs": "Those of the lone adatom, the clean slab and the other references are in this pair's record of two atoms, and each smaller cluster's in its own.", "notes_on_the_results": {"doubts": ["An atom of the flat cluster of 5 lies 1.1 Å below the slab's highest atom but H, and so in the surface or a hollow of it.", "An atom of the heaped cluster of 5 lies 1.1 Å below the slab's highest atom but H, and so in the surface or a hollow of it.", "An atom of the flat cluster lies 1.1 Å below the slab's highest atom but H, and so in the surface or a hollow of it.", "An atom of the heaped cluster lies 1.3 Å below the slab's highest atom but H, and so in the surface or a hollow of it.", "The lone adatom is only metastable. A separate search found one that stretches or opens a bond of the surface, and is more strongly bound by 1.58 eV in r²SCAN+rVV10 (21% of its binding).", "With 5 W a learned potential gave a lower structure that came too near its periodic image, such as an endless chain, so a larger cell may hold a lower and longer shape.", "With 2, 3, 4, 5 and 6 W a reacted structure lies lower in r²SCAN+rVV10, so the intact ones that the energies use are only metastable.", "The program questioned the state or energy of the lone adatom in HSE06+D3(BJ) (dispersion_reference_change), the flat cluster in HSE06+D3(BJ) (dispersion_reference_change), the heaped cluster in HSE06+D3(BJ) (dispersion_reference_change) and the clean slab in HSE06+D3(BJ) (dispersion_reference_change)."]}, "run_times": ["relaxations with a learned potential, and not DFT, 5 runs (78 atoms): 1 to 21 s each on one shared H100.", "search for a cluster's structures on the learned potential PET-MAD-S v1.6.0 (78 atoms): 576 s on 8 vCPUs (AMD EPYC).", "search for a cluster's structures on the learned potential PET-OMat-S v1.0.0 (78 atoms): 350 s on 8 vCPUs (AMD EPYC).", "r²SCAN+rVV10 points of a first look at a cluster, in the DFT code, 11 runs (78 atoms): 190 to 462 s each on 8 vCPUs (AMD EPYC, Intel Xeon).", "r²SCAN+rVV10 points of a first look at a cluster (first steps chosen on PET-MAD-S v1.6.0, corrected to them), in the DFT code, 9 runs (78 atoms): 112 to 531 s each on 8 vCPUs (AMD EPYC, Intel Xeon).", "r²SCAN+rVV10 points of a first look at a cluster (first steps chosen on PET-OMat-S v1.0.0, corrected to them), in the DFT code, 7 runs (78 atoms): 144 to 653 s each on 8 vCPUs (AMD EPYC, Intel Xeon).", "r²SCAN+rVV10 points that relax a cluster (first steps chosen on PET-OMat-S v1.0.0, corrected to them), in the DFT code, 3 runs (78 atoms): 92 to 420 s each on 8 vCPUs (AMD EPYC).", "r²SCAN+rVV10 points that relax a cluster, in the DFT code, 3 runs (78 atoms): 222 to 453 s each on 8 vCPUs (AMD EPYC).", "r²SCAN+rVV10 points that relax a cluster (first steps chosen on PET-MAD-S v1.6.0, corrected to them), in the DFT code (78 atoms): 546 s on 8 vCPUs (AMD EPYC).", "r²SCAN+rVV10 points that relax a cluster, with the search for lower states (first steps chosen on PET-OMat-S v1.0.0, corrected to them), in the DFT code, 2 runs (78 atoms): 393 to 405 s each on 16 vCPUs (AMD EPYC).", "r²SCAN+rVV10 points that relax a cluster, with the search for lower states, in the DFT code, 2 runs (78 atoms): 535 to 673 s each on 16 vCPUs (AMD EPYC).", "search for a cluster's structures at the lone adatom's depth, on the learned potential PET-MAD-S v1.6.0, 2 runs (78 atoms): 110 to 216 s each on 16 vCPUs (AMD EPYC, Intel Xeon).", "search for a cluster's structures at the lone adatom's depth, on the learned potential PET-OMat-S v1.0.0, 2 runs (78 atoms): 99 to 178 s each on 16 vCPUs (AMD EPYC).", "r²SCAN+rVV10 points of a first look at a cluster (first steps chosen on PET-MAD-S v1.6.0, corrected to them), in the DFT code, 3 runs (78 atoms): 24 to 25 s each on one H100.", "r²SCAN+rVV10 points of a first look at a cluster (first steps chosen on PET-OMat-S v1.0.0, corrected to them), in the DFT code, 2 runs (78 atoms): 19 to 35 s each on one H100.", "r²SCAN+rVV10 points that relax a cluster (first steps chosen on PET-OMat-S v1.0.0, corrected to them), in the DFT code (78 atoms): 21 s on one H100.", "r²SCAN+rVV10 points that relax a cluster, with the search for lower states (first steps chosen on PET-OMat-S v1.0.0, corrected to them), in the DFT code (78 atoms): 32 s on one H100.", "PBEsol points that relax a cluster, with the search for lower states (first steps chosen on PET-OMat-S v1.0.0, corrected to them), in the DFT code, 2 runs (78 atoms): 184 to 259 s each on 16 vCPUs (AMD EPYC).", "rev-vdW-DF2 points that relax a cluster, with the search for lower states (first steps chosen on PET-OMat-S v1.0.0, corrected to them), in the DFT code, 2 runs (78 atoms): 214 to 240 s each on 16 vCPUs (AMD EPYC).", "HSE06+D3(BJ) single point of a cluster on its slab, with the search for lower states, in the DFT code (78 atoms): 62 s on one H200.", "r²SCAN+rVV10 single points of a cluster lifted off its slab, with the search for lower states, in the DFT code, 2 runs (6 atoms): 849 to 1,047 s each on 8 vCPUs (AMD EPYC).", "HSE06+D3(BJ) single point of a cluster on its slab, with the search for lower states, in the DFT code (78 atoms): 36 s on one H100."]}